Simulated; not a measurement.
{"formula": "GdCuTeS", "space_group": "P2_1/c", "property": "orbital make-up of the electronic states", "method": {"name": "r²SCAN, with Löwdin's projections of the states", "program": "our DFT code", "known_error": "In our tests on 61 crystals, our DFT code and VASP agreed within 0.05 eV on a centre and 1 point on a share nine times in ten, but another choice of orbitals often changes a share by 10 to 60% of itself, and typically moves a centre by 0.1 eV, or by 0.3 for an early metal's d and 0.7 for a metal's p."}, "notes": ["Our DFT code projects the states on free atoms' orbitals, made orthogonal by Löwdin's method, and our own script averages over energy, so counts and shares are approximate.", "A shell's centre is the mean energy of the middle 80% of its filled states, over all its element's atoms, and its marks are the means around their 10% and 90% points. Its count includes its share of the bonds, so a formally empty shell has one too.", "r²SCAN puts Gd's filled 4f states about 3 eV too high, and its empty ones too low.", "Energies are from the valence-band top, and states are counted down to −12 eV, or −17 for Gd 5d, Te 5s, Te 5p and S 3p. A shell may have gaps between its marks, so its centre is a mean and needn't be a level. Weight in a distant band can pull a mark far out, and the centre too.", "The shares of the highest filled and the lowest empty state are means over any states that are degenerate with them. Those within 0.3 eV can differ, since a flatter band nearby can outweigh that state.", "The rest of the states lies in shells that aren't named, such as most elements' outer s, or in no orbital, as between the atoms. Most metals' empty p shells aren't projected on, so their neighbours' counts and shares take in part of that weight.", "The d shell of Gd is wide enough to take in part of the neighbours' states, so its weight in the filled states can be too high.", "These states are calculated without spin–orbit coupling, which would split Gd 4f and Te 5p.", "The remaining notes are on the crystal's structure and ground state.", "With spin–orbit coupling a gap in r²SCAN is usually too narrow, so it needn't be nearer the real one than the gap without.", "r²SCAN can choose the wrong magnetic order, or give one to a crystal that really has none."], "caution": "The crystal's structure or ground state is in some doubt; see the notes after the results.", "values": {"filled_shells": {"Gd 5d": {"electrons_per_atom": 1.9, "centre_eV": null, "lower_mark_eV": null, "upper_mark_eV": -1.1}, "Gd 4f": {"electrons_per_atom": 7.1, "centre_eV": -5.73, "lower_mark_eV": -5.8, "upper_mark_eV": -5.6}, "Cu 3d": {"electrons_per_atom": 9.8, "centre_eV": -2.56, "lower_mark_eV": -4.0, "upper_mark_eV": -1.3}, "Te 5s": {"electrons_per_atom": 1.7, "centre_eV": -11.5, "lower_mark_eV": -11.9, "upper_mark_eV": -8.5}, "Te 5p": {"electrons_per_atom": 4.7, "centre_eV": -2.97, "lower_mark_eV": -5.3, "upper_mark_eV": -0.7}, "S 3p": {"electrons_per_atom": 4.7, "centre_eV": -3.75, "lower_mark_eV": -5.4, "upper_mark_eV": -1.6}}, "shares_within_0.3_eV_of_the_valence_band_top_percent": {"Te 5p": 51, "Cu 3d": 23, "S 3p": 13, "Gd 5d": 6, "Gd 4f": 3, "the rest": 4}, "shares_within_0.3_eV_of_the_conduction_band_bottom_percent": {"Gd 5d": 55, "Gd 4f": 21, "Te 5p": 8, "Cu 3d": 4, "S 3p": 2, "Te 5s": 1, "the rest": 9}, "shares_of_the_highest_filled_state_percent": {"Te 5p": 52, "Cu 3d": 22, "S 3p": 19, "Gd 4f": 2, "Gd 5d": 2, "the rest": 3}, "shares_of_the_lowest_empty_state_percent": {"Gd 5d": 64, "Gd 4f": 9, "Te 5p": 9, "Cu 3d": 7, "S 3p": 3, "Te 5s": 1, "the rest": 8}}, "structure": {"cell": {"a": 6.341, "b": 7.507, "c": 7.417, "beta": 93.5}, "sites": [["Gd", "4e", 0.1392, 0.0243, 0.2733], ["Cu", "4e", 0.4243, 0.6536, 0.461], ["Te", "4e", 0.3785, 0.1105, 0.7218], ["S", "4e", 0.0817, 0.7298, 0.4998]], "relaxed_in": "r²SCAN", "starting_structure": "a guess, made by putting other elements into another crystal's structure, and relaxing or resizing it with learned potentials"}, "ground_state": {"method": "r²SCAN", "program": "our DFT code", "energy_above_hull_meV_per_atom": 8, "magnetic_order": "antiferromagnetic"}, "notes_on_the_results": {"notes": ["Part of Gd 5d lies far down, among the s bands, which pull its lower mark down to −11.5 eV, and can pull its centre too, which comes out at −4.03 eV, so neither is given as a value.", "The remaining notes are on the crystal's structure and ground state.", "The ground state's band edges weren't searched for again with spin–orbit coupling, so its gap with that may be too wide.", "Without spin–orbit coupling, a narrow gap in r²SCAN of a compound of Sb, Te, Hg or Tl can be too wide as well as too narrow."]}, "run_times": {"this_property": ["Our DFT code, r²SCAN single point with density of states (32 atoms, 48 k-points, 320-point k-mesh for the density of states, spin-polarised): 5.0 min on 16 vCPUs (Intel Xeon)."]}}